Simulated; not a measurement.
{"property": "binding of a point defect to a dislocation", "host": "Ru", "host_structure": "hcp", "dislocation": "prismatic ⟨a⟩ edge dislocation", "burgers_vector": "1/3⟨11-20⟩, 2.69 Å long", "line": "[0001]", "glide_plane": "{1-100}", "defect": "Y in place of Ru", "series": ["Substitutes for Ru, and its vacancy, at the prismatic ⟨a⟩ edge dislocation in Ru, by defect", "Y in place of Ru at the dislocations of Ru, by dislocation", "Substitutional Y at the prismatic ⟨a⟩ edge dislocation in hcp elements, by host"], "definition": "The defect's energy in the perfect crystal less that at its best place found at the core, each over the same cell without it, so that a positive value means attraction. The defect is defined by the atoms added and removed, and may take any shape.", "cell": "A periodic cell of 648 atoms, 8.5 Å long along the line, has two straight dislocations of opposite sign. Each lies 21 Å from the nearest other, and the cell was strained to cancel its mean normal stresses across the line, which leaves shear stresses of up to 0.3 GPa. Like dislocations repeat every 37 Å on a glide plane, which makes a split or spread core narrower than a lone one. One dislocation takes the defect.", "method": "Plane-wave PAW DFT in our DFT code, at 0 K, with no vibrations or spin–orbit coupling. Every run has a cutoff of 330 eV (the middle of its fade, and below the program's default for many elements), with our DFT code's larger frozen core for Ru, and Gaussian smearing of 0.25 eV. PBEsol relaxed the structures, at its own lattice. The values in r²SCAN and RPBE are single points on those, scaled to each one's own volume. Each supercell's energy follows our DFT code's search for lower electronic states, magnetic ones included. The reference is a perfect supercell of 256 atoms with the same length along the line. Forces are under 0.02 eV/Å, with the atoms over 11 Å across the line from the defect held, on a 1×1×2 k-mesh that is shifted by a quarter step. Half-shifted meshes of 2×2×7 and 3×3×7 in the two cells, run from the same moments with no new search, change PBEsol's binding by -0.10 eV, which is added to each method's value. They also decide between places within 0.08 eV.", "search": "At the core the learned potential PET-MAD made 47 relaxations, from unlike sites and from random leaps. DFT relaxed 5 structures: the lowest of those and some sites picked for their strain or bonding. The perfect crystal was searched likewise, with 1 in DFT.", "known_errors": "This kind of calculation narrowly missed its check against measurements. r²SCAN gave 9 of 13 bindings within a factor of 1.5 (median error 18%), while H in Al, N in Fe, O in Ta and Ag in Al were 36 to 70% too weak. Differences between like cases had 13 of 16 signs right, but a median error of 53%, where 50% was allowed. That covers only the hosts Al, Fe, Ni, Cu, Ag, Ta and W. In a test with embedded-atom potentials, this cell bound a vacancy 27% more strongly in Mg and 57% more strongly in Zr than a cell over twice as wide. In 5 DFT repeats, a line at least half as long again changed the binding by 0.015 eV (3%) on average. In 11 random cases, a search twice as wide and from another seed changed none by over 0.03 eV (3%). On nine bindings in Al, Cu, Mo and W, eight of them in smaller cells, r²SCAN in VASP differed by 0.012 eV (2%) on average, and by at most 0.035 eV (9%). On 27 in Al, Nb and Ta it differed by 0.029 eV (4%) on average, and most for Fe, whose moments differed too: by 0.12 eV (14%) in Ta, and by 0.23 eV in Nb, where our DFT code found no binding. In 58 tests of r²SCAN, PBEsol and RPBE on small cells, these settings gave forces within 0.5% of those at 600 eV with the default cores.", "binding_energy_eV": {"PBEsol": 3.59, "r²SCAN": 3.63, "RPBE": 3.39}, "agreement": "All find attraction. They span 0.24 eV, or 7% of their mean size.", "by_place": {"about": "PBEsol's binding at each unlike place that it relaxed, on the relaxations' mesh, plus the finer meshes' change of the best place's binding. So the other rows can be 0.1 eV off.", "columns": ["x from the core's middle (Å)", "y", "the clean site's volume (% over the crystal's)", "nearest atoms", "binding (eV)"], "rows": [[-0.9, 1.4, 21.2, "14 Ru at 2.74–3.34 Å", 3.59], [2.0, 1.4, 13.3, "15 Ru at 2.74–3.41 Å", 3.2], [0.5, 1.9, 11.1, "10 Ru at 2.54–3.15 Å", 2.46], [16.1, 0.2, 0.0, "12 Ru at 2.72–2.79 Å", -0.01, "between the dislocations"], [0.5, -3.7, -5.0, "12 Ru at 2.64–2.76 Å", -0.83]]}, "structures_in_PBEsol": {"about": "Of the main states. Atoms are given in Å from the guest, with z along the line, and at the core y normal to {1-100}. The crystal's nearest neighbours are 2.66 Å apart. A Löwdin charge depends on its basis, and suits only a comparison of the two places.", "clean_core": {"atoms_unlike_the_crystal's_by_common_neighbour_analysis_in_4.25_ang_of_line": {"bcc": 1, "other": 9}}, "at_the_core": {"ang_from_the_core's_middle": 1.6, "side": "away from the extra half-plane (stretched)", "clean_site's_Voronoi_volume_percent_over_the_crystal's": 21.2, "nearest_atoms": "14 Ru at 2.74–3.34 Å", "ang_off_its_site": 0.25, "host_atoms_that_moved_over_0.3_bonds": 0, "Lowdin_charge_e": -0.08, "moment_added_to_the_cell_muB": 0.0, "atoms": ["Y 0.00 0.00 0.00", "Ru 0.09 -2.74 0.00", "Ru -1.74 2.15 0.00", "Ru 1.82 2.08 0.00", "Ru -1.89 0.58 2.19", "Ru -1.89 0.58 -2.19", "Ru 1.94 0.51 2.19", "Ru 1.94 0.51 -2.19", "Ru -1.12 -1.81 -2.20", "Ru -1.12 -1.81 2.20", "Ru 1.31 -1.77 2.17", "Ru 1.31 -1.77 -2.17", "Ru 0.06 2.60 2.08", "Ru 0.06 2.60 -2.08", "Ru -3.34 -0.14 0.00", "Ru 3.46 -0.18 0.00", "Ru -2.41 -2.57 0.00", "Ru 2.58 -2.60 0.00"]}, "in_the_perfect_crystal": {"nearest_atoms": "12 Ru at 2.72–2.78 Å", "ang_off_its_site": 0.0, "host_atoms_that_moved_over_0.3_bonds": 0, "Lowdin_charge_e": -0.29, "moment_added_to_the_cell_muB": 0.0, "atoms": ["Y 0.00 0.00 0.00", "Ru -1.39 -0.80 -2.20", "Ru -1.39 -0.80 2.20", "Ru 1.40 -0.80 -2.20", "Ru 0.00 1.61 -2.20", "Ru 1.40 -0.80 2.20", "Ru 0.01 1.61 2.20", "Ru 1.39 -2.41 0.00", "Ru -1.39 -2.41 0.00", "Ru -2.78 0.00 0.00", "Ru -1.39 2.41 0.00", "Ru 1.39 2.41 0.00", "Ru 2.78 0.00 0.00", "Ru 0.00 -3.09 -2.12", "Ru -2.68 1.55 -2.12", "Ru -2.68 1.55 2.12", "Ru 0.00 -3.09 2.12", "Ru 2.69 1.55 -2.12", "Ru 2.69 1.55 2.12"]}}, "run_times": ["PBEsol relaxation of the host alone in the dipole's cell, with a search for lower electronic states, in our DFT code (648 atoms): 195 s on one H200.", "a search of a defect's sites and shapes, with the learned potential PET-MAD, 2 runs (256 to 648 atoms): 116 to 283 s each on 16 vCPUs (AMD EPYC).", "PBEsol relaxation of the defect in the dipole's cell, with a search for lower electronic states, in our DFT code, 3 runs (648 atoms): 151 to 154 s each on one H200.", "PBEsol relaxation of the defect in the dipole's cell, with a search for lower electronic states, in our DFT code, 2 runs (648 atoms): 166 to 183 s each on one H100.", "PBEsol single point of the host alone in the dipole's cell, on a finer mesh, in our DFT code (648 atoms): 81 s on one H200.", "PBEsol single point of the defect in the dipole's cell, on a finer mesh, in our DFT code (648 atoms): 106 s on one H100.", "r²SCAN single point of the defect in the dipole's cell, with a search for lower electronic states, in our DFT code (648 atoms): 258 s on one H200.", "r²SCAN single point of the host alone in the dipole's cell, with a search for lower electronic states, in our DFT code (648 atoms): 259 s on one H200.", "RPBE single point of the defect in the dipole's cell, with a search for lower electronic states, in our DFT code (648 atoms): 139 s on one H200.", "RPBE single point of the host alone in the dipole's cell, with a search for lower electronic states, in our DFT code (648 atoms): 136 s on one H200.", "PBEsol relaxation of the host alone in the perfect supercell, with a search for lower electronic states, in our DFT code (256 atoms): 602 s on 16 vCPUs (AMD EPYC).", "PBEsol relaxation of the defect in the perfect supercell, with a search for lower electronic states, in our DFT code (256 atoms): 900 s on 16 vCPUs (AMD EPYC).", "PBEsol single point of the host alone in the perfect supercell, on a finer mesh, in our DFT code (256 atoms): 25 s on one H200.", "PBEsol single point of the defect in the perfect supercell, on a finer mesh, in our DFT code (256 atoms): 31 s on one H200.", "r²SCAN single point of the defect in the perfect supercell, with a search for lower electronic states, in our DFT code (256 atoms): 1,853 s on 16 vCPUs (AMD EPYC).", "r²SCAN single point of the host alone in the perfect supercell, with a search for lower electronic states, in our DFT code (256 atoms): 907 s on 16 vCPUs (AMD EPYC).", "RPBE single point of the defect in the perfect supercell, with a search for lower electronic states, in our DFT code (256 atoms): 892 s on 16 vCPUs (AMD EPYC).", "RPBE single point of the host alone in the perfect supercell, with a search for lower electronic states, in our DFT code (256 atoms): 582 s on 16 vCPUs (AMD EPYC)."]}